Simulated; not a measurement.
{"series": "Adsorption of the fluorocarbons on 4H-SiC(0001), with one OH on each top Si atom", "what_changes": "the carbon frame", "about": "These values are gathered from the members' own records, and the series may have further members that aren't given here. A pair of members is compared in the methods that have both. The methods disagree on it if two put it in opposite orders, each by more than any stated margin, and it's otherwise too close to tell if one is within that margin. Signs are counted likewise. A percentage is null where the mean size is within the margin. Agreement between methods doesn't show that they're right.", "quantities": [{"quantity": "adsorption energy, in eV", "methods_and_checks": ["Plane-wave PAW DFT, with one adsorbate in a periodic slab's cell. A learned potential proposed the poses, r²SCAN+rVV10 relaxed the best, and the other functionals took its lowest structure, which they relaxed again on metals and left as it was elsewhere, so another form may be lower in them. Each value is for the lowest structure found in which the adsorbate stays whole, counted from the clean slab and the free adsorbate, and is negative for binding. A member that reacted in every start, or in effect in its lowest structure, is missing. Reactions weren't searched for and no barrier was calculated, so a member with no remark on a lower product may be only metastable too. Members can also differ in their cell, as each one's coverage shows, and unlike surfaces in their slab's thickness and in how fully they're ended."], "members": [{"member": "CF4", "note": "1.0 per nm²; no bond to the surface; its class is unchecked against measurements", "r²SCAN+rVV10": -0.23, "rev-vdW-DF2": -0.16, "RPBE-D3": -0.14, "HSE06-D3": -0.14, "ωB97M-V": -0.21}, {"member": "C4F6", "note": "1.0 per nm²; no bond to the surface; its class is unchecked against measurements", "r²SCAN+rVV10": -0.51, "rev-vdW-DF2": -0.35, "RPBE-D3": -0.3, "HSE06-D3": -0.36, "ωB97M-V": -0.46}, {"member": "C4F8", "note": "1.0 per nm²; hydrogen-bonded; its class is unchecked against measurements", "r²SCAN+rVV10": -0.39, "rev-vdW-DF2": -0.26, "RPBE-D3": -0.22, "HSE06-D3": -0.26, "ωB97M-V": -0.38}], "agreement": {"margin": 0.05, "all methods": {"on_each_member's_sign": {"agree": 3, "disagree": 0}, "on_each_pair's_order": {"agree": 3, "disagree": 0}}, "rev-vdW-DF2 against r²SCAN+rVV10": {"on_each_member's_sign": {"agree": 3, "disagree": 0}, "on_each_pair's_order": {"agree": 3, "disagree": 0}, "mean_difference": 0.12, "mean_absolute_difference_as_percent_of_the_mean_size": 31.9, "mean_absolute_difference_in_changes_between_members_as_percent_of_their_mean_size": 32.1}, "RPBE-D3 against r²SCAN+rVV10": {"on_each_member's_sign": {"agree": 3, "disagree": 0}, "on_each_pair's_order": {"agree": 3, "disagree": 0}, "mean_difference": 0.157, "mean_absolute_difference_as_percent_of_the_mean_size": 41.6, "mean_absolute_difference_in_changes_between_members_as_percent_of_their_mean_size": 42.9}, "HSE06-D3 against r²SCAN+rVV10": {"on_each_member's_sign": {"agree": 3, "disagree": 0}, "on_each_pair's_order": {"agree": 3, "disagree": 0}, "mean_difference": 0.123, "mean_absolute_difference_as_percent_of_the_mean_size": 32.7, "mean_absolute_difference_in_changes_between_members_as_percent_of_their_mean_size": 21.4}, "ωB97M-V against r²SCAN+rVV10": {"on_each_member's_sign": {"agree": 3, "disagree": 0}, "on_each_pair's_order": {"agree": 3, "disagree": 0}, "mean_difference": 0.0267, "mean_absolute_difference_as_percent_of_the_mean_size": 7.1, "mean_absolute_difference_in_changes_between_members_as_percent_of_their_mean_size": 14.3}}}]}